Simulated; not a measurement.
{"kind": "a ferroelectric domain wall in a random alloy", "material": "Al₀.₇₄₁Y₀.₁₃₀B₀.₁₃₀N", "phase": "wurtzite (P6₃mc), whose non-polar parent has flat hexagonal layers. That phase is assumed, and needn't be the stable one, nor switch in practice", "condition": "on its own relaxed lattice", "wall": "180° wall on (10-10), the zigzag inversion boundary IDB*", "method": "Plane-wave PAW DFT at 0 K, with no applied field and no zero-point energy, in the DFT code, whose builds are named with the runs below. The main method is r²SCAN+rVV10, on whose forces the structures were relaxed. The periodic cell has 216 sites and two walls, and is 25 Å long. The learned potential PET-MAD proposed some starts and steps.", "no_result": "On relaxing in r²SCAN+rVV10, even a single domain didn't stay polar throughout. In its two polarities, 2 and 0 of its 54 rows went nearly halfway to reversing, or further.", "run_times": ["r²SCAN+rVV10 relaxation of the unit cell, with starts or steps proposed by the learned potential PET-MAD, and its Berry phases (4 atoms): 26 s on 8 vCPUs (AMD EPYC).", "r²SCAN+rVV10 relaxations and elastic bands of a clean wall in the DFT code, with starts or steps proposed by the learned potential PET-MAD (36 atoms): 259 s on 8 vCPUs (AMD EPYC).", "r²SCAN+rVV10 single points, with a search for lower electronic states (36 atoms): 39 s on 8 vCPUs (AMD EPYC).", "r²SCAN+rVV10 relaxations of the alloy's two single domains, in the DFT code, with starts or steps proposed by the learned potential PET-MAD (216 atoms): 605 s on 16 vCPUs (AMD EPYC)."]}